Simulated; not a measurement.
{"formula": "Mg2Pt3Sb", "space_group": "R-3m", "property": "orbital make-up of the electronic states", "method": {"name": "r²SCAN, with Löwdin's projections of the states", "program": "our DFT code", "known_error": "In our tests on 61 crystals, our DFT code and VASP agreed within 0.05 eV on a centre and 1 point on a share nine times in ten, but another choice of orbitals often changes a share by 10 to 60% of itself, and typically moves a centre by 0.1 eV, or by 0.3 for an early metal's d and 0.7 for a metal's p."}, "notes": ["Our DFT code projects the states on free atoms' orbitals, made orthogonal by Löwdin's method, and our own script averages over energy, so counts and shares are approximate.", "A shell's centre is the mean energy of the middle 80% of its filled states, over all its element's atoms, and its marks are the means around their 10% and 90% points. Its count includes its share of the bonds, so a formally empty shell has one too.", "Energies are from the Fermi level, and states are counted down to −12 eV, or −17 for Sb 5s and Sb 5p. A shell may have gaps between its marks, so its centre is a mean and needn't be a level. Weight in a distant band can pull a mark far out, and the centre too.", "Densities of states are of both spins, and are converged to about 5%, except beside narrow peaks and in dips. Those at the Fermi level are averaged over about 0.1 eV, so beside a steep edge they take in its tail.", "These states are calculated without spin–orbit coupling, which would split Pt 5d and Sb 5p."], "caution": "Some of these results are doubtful; see the notes after them.", "structure": {"cell": {"a": 5.516, "c": 12.39}, "sites": [["Mg", "6c", 0, 0, 0.3749], ["Pt", "9d", 0.5, 0, 0.5], ["Sb", "3a", 0, 0, 0]], "relaxed_in": "r²SCAN", "starting_structure": "a guess, made by putting other elements into a structure that a learned potential had relaxed, and scaling its cell"}, "values": {"filled_shells": {"Pt 5d": {"electrons_per_atom": 9.1, "centre_eV": -3.7, "lower_mark_eV": -5.9, "upper_mark_eV": -1.7}, "Sb 5s": {"electrons_per_atom": 1.6, "centre_eV": -10.99, "lower_mark_eV": -12.5, "upper_mark_eV": -3.4}, "Sb 5p": {"electrons_per_atom": 3.6, "centre_eV": -5.22, "lower_mark_eV": -7.8, "upper_mark_eV": -1.1}}, "states_at_the_fermi_level_per_eV_per_atom": 0.37, "mean_states_per_eV_per_atom_in_ranges_from_the_fermi_level": {"−1.5 to 0 eV": 0.39, "−0.3 to 0 eV": 0.32, "0 to 0.3 eV": 0.32, "0 to 1.5 eV": 0.3}, "shares_at_the_fermi_level_percent": {"Pt 5d": 32, "Sb 5p": 17, "Sb 5s": 4, "the rest": 47}, "states_at_the_fermi_level_per_eV_per_atom_of_its_element": {"Pt 5d": 0.24, "Sb 5s": 0.099, "Sb 5p": 0.37}}, "ground_state": {"method": "r²SCAN", "program": "our DFT code", "energy_above_hull_meV_per_atom": 180, "magnetic_order": "none"}, "notes_on_the_results": {"notes": ["Within 1.5 eV of the Fermi level the density of states, per eV and atom and averaged over about 0.1 eV, is highest (0.71) at −1.15 eV. It stays above half of that from −1.33 to −0.68 eV. Within 1.5 eV of the Fermi level it is lowest (0.23) at +1.40 eV.", "The rest of the states lies in shells that aren't named, such as most elements' outer s, or in no orbital, as between the atoms. At the Fermi level it is so large that the named shells are a poor description. Most metals' empty p shells aren't projected on, so their neighbours' counts and shares take in part of that weight."]}, "run_times": {"this_property": ["Our DFT code, r²SCAN single point with density of states (6 atoms, 8×8×8 k-mesh, 15×15×15 k-mesh for the density of states): 13 s on 16 vCPUs (AMD EPYC)."]}}